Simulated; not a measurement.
{"series": "Adsorption of CO on fluorinated crystalline oxides", "what_changes": "the oxide", "about": "These values are gathered from the members' own records, and the series may have further members that aren't given here. A pair of members is compared in the methods that have both. The methods disagree on it if two put it in opposite orders, each by more than any stated margin, and it's otherwise too close to tell if one is within that margin. Signs are counted likewise. A percentage is null where the mean size is within the margin. Agreement between methods doesn't show that they're right.", "quantities": [{"quantity": "adsorption energy, in eV", "methods_and_checks": ["Plane-wave PAW DFT, with one adsorbate in a periodic slab's cell. A learned potential proposed the poses, r²SCAN+rVV10 relaxed the best, and the other functionals took its lowest structure, which they relaxed again on metals and left as it was elsewhere, so another form may be lower in them. Each value is for the lowest structure found in which the adsorbate stays whole, counted from the clean slab and the free adsorbate, and is negative for binding. A member that reacted in every start, or in effect in its lowest structure, is missing. Reactions weren't searched for and no barrier was calculated, so a member with no remark on a lower product may be only metastable too. Members can also differ in their cell, as each one's coverage shows, and unlike surfaces in their slab's thickness and in how fully they're ended."], "members": [{"member": "fluorinated MgO(111), with 13.1 bridging F per nm²", "note": "1.1 per nm²; no bond to the surface; its class is unchecked against measurements", "r²SCAN+rVV10": -0.1, "rev-vdW-DF2": -0.08, "RPBE-D3": -0.13, "HSE06-D3": -0.15, "ωB97M-V": -0.1}, {"member": "fluorinated α-Al₂O₃(0001), with 15.3 bridging F per nm²", "note": "0.7 per nm²; no bond to the surface; its class is unchecked against measurements", "r²SCAN+rVV10": -0.11, "rev-vdW-DF2": -0.1, "RPBE-D3": -0.12, "HSE06-D3": -0.14, "ωB97M-V": -0.11}, {"member": "α-cristobalite SiO₂(101) with 4.9 F per nm²", "note": "0.6 per nm²; no bond to the surface; its class is unchecked against measurements", "r²SCAN+rVV10": -0.16, "rev-vdW-DF2": -0.14, "RPBE-D3": -0.15, "HSE06-D3": -0.17, "ωB97M-V": -0.16}, {"member": "fluorinated anatase TiO₂(101), with 5.2 terminal F and 5.2 bridging F per nm²", "note": "0.9 per nm²; no bond to the surface; its class is unchecked against measurements", "r²SCAN+rVV10": -0.15, "rev-vdW-DF2": -0.11, "RPBE-D3": -0.14, "HSE06-D3": -0.18, "ωB97M-V": -0.15}, {"member": "fluorinated wurtzite ZnO(10-10), with 11.9 F per nm²", "note": "0.7 per nm²; C bonded to the surface's O at 1.28 Å, with 3 Zn–O bonds of the slab opened, reaching below the outermost atoms; counted from a metastable form of the clean slab; its class is unchecked against measurements", "r²SCAN+rVV10": -0.43, "rev-vdW-DF2": -0.24, "RPBE-D3": 0.08, "HSE06-D3": -0.23, "ωB97M-V": -0.07}, {"member": "fluorinated β-Ga₂O₃(010), with 2.9 terminal F and 8.7 bridging F per nm²", "note": "0.7 per nm²; C bonded to the surface's Ga at 2.16 Å; counted from a metastable form of the clean slab; its class is unchecked against measurements", "r²SCAN+rVV10": -0.84, "rev-vdW-DF2": -0.7, "RPBE-D3": -0.56, "HSE06-D3": -0.75, "ωB97M-V": -0.71}, {"member": "fluorinated rutile GeO₂(110), with 5.6 terminal F and 5.6 bridging F per nm²", "note": "0.9 per nm²; no bond to the surface; its class is unchecked against measurements", "r²SCAN+rVV10": -0.17, "rev-vdW-DF2": -0.14, "RPBE-D3": -0.14, "HSE06-D3": -0.17, "ωB97M-V": -0.17}, {"member": "fluorinated bixbyite Y₂O₃(111), with 3.1 bridging F per nm²", "note": "0.5 per nm²; C bonded to the surface's Y at 2.75 Å; its class is unchecked against measurements", "r²SCAN+rVV10": -0.44, "rev-vdW-DF2": -0.4, "RPBE-D3": -0.35, "HSE06-D3": -0.46, "ωB97M-V": -0.39}, {"member": "fluorinated monoclinic ZrO₂(-111), with 18.0 F per nm²", "note": "0.8 per nm²; C bonded to the surface's Zr at 2.70 Å; counted from a metastable form of the clean slab; its class is unchecked against measurements", "r²SCAN+rVV10": -0.39, "rev-vdW-DF2": -0.29, "RPBE-D3": -0.11, "HSE06-D3": -0.37, "ωB97M-V": -0.37}, {"member": "fluorinated bixbyite In₂O₃(111), with 3.4 bridging F per nm²", "note": "0.6 per nm²; C bonded to the surface's O at 1.30 Å, with 1 In–O bond of the slab opened; its class is unchecked against measurements", "r²SCAN+rVV10": -0.52, "rev-vdW-DF2": -0.26, "RPBE-D3": 0.14, "HSE06-D3": -0.48, "ωB97M-V": -0.15}, {"member": "fluorinated rutile SnO₂(110), with 4.7 terminal F and 4.7 bridging F per nm²", "note": "0.8 per nm²; no bond to the surface; its class is unchecked against measurements", "r²SCAN+rVV10": -0.22, "rev-vdW-DF2": -0.18, "RPBE-D3": -0.16, "HSE06-D3": -0.23, "ωB97M-V": -0.22}, {"member": "fluorinated hexagonal La₂O₃(0001), with 15.0 F per nm²", "note": "0.8 per nm²; C bonded to the surface's La at 2.96 Å; counted from a metastable form of the clean slab; its class is unchecked against measurements", "r²SCAN+rVV10": -0.34, "rev-vdW-DF2": -0.3, "RPBE-D3": -0.22, "HSE06-D3": -0.34, "ωB97M-V": -0.34}, {"member": "fluorinated monoclinic HfO₂(-111), with 18.3 F per nm²", "note": "0.8 per nm²; C bonded to the surface's Hf at 2.65 Å; counted from a metastable form of the clean slab; its class is unchecked against measurements", "r²SCAN+rVV10": -0.4, "rev-vdW-DF2": -0.28, "RPBE-D3": -0.08, "HSE06-D3": -0.37, "ωB97M-V": -0.37}], "agreement": {"margin": 0.05, "all methods": {"on_each_member's_sign": {"agree": 11, "disagree": 2}, "on_each_pair's_order": {"agree": 24, "disagree": 23, "too_close_to_tell": 31}}, "rev-vdW-DF2 against r²SCAN+rVV10": {"on_each_member's_sign": {"agree": 13, "disagree": 0}, "on_each_pair's_order": {"agree": 54, "disagree": 2, "too_close_to_tell": 22}, "mean_difference": 0.0808, "mean_absolute_difference_as_percent_of_the_mean_size": 24.6, "mean_absolute_difference_in_changes_between_members_as_percent_of_their_mean_size": 35.4}, "RPBE-D3 against r²SCAN+rVV10": {"on_each_member's_sign": {"agree": 11, "disagree": 2}, "on_each_pair's_order": {"agree": 25, "disagree": 23, "too_close_to_tell": 30}, "mean_difference": 0.179, "mean_absolute_difference_as_percent_of_the_mean_size": 56.4, "mean_absolute_difference_in_changes_between_members_as_percent_of_their_mean_size": 102.9}, "HSE06-D3 against r²SCAN+rVV10": {"on_each_member's_sign": {"agree": 13, "disagree": 0}, "on_each_pair's_order": {"agree": 54, "disagree": 1, "too_close_to_tell": 23}, "mean_difference": 0.0177, "mean_absolute_difference_as_percent_of_the_mean_size": 12.4, "mean_absolute_difference_in_changes_between_members_as_percent_of_their_mean_size": 28.6}, "ωB97M-V against r²SCAN+rVV10": {"on_each_member's_sign": {"agree": 13, "disagree": 0}, "on_each_pair's_order": {"agree": 44, "disagree": 10, "too_close_to_tell": 24}, "mean_difference": 0.0738, "mean_absolute_difference_as_percent_of_the_mean_size": 22.5, "mean_absolute_difference_in_changes_between_members_as_percent_of_their_mean_size": 52.5}}}]}